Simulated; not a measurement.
{"property": "local vibrational modes of a defect", "host": "4H-SiC", "formula": "SiC", "defect": "Mg on a site of Si paired with an interstitial C", "symbol": "Mg_Si–C_i", "charge": "-2", "space_group_of_the_host": "P6_3mc", "series": ["Local modes of an interstitial C paired with another defect, in 4H-SiC", "Local modes of Mg_Si–C_i in 4H-SiC, by charge", "Local modes of Mg_Si–C_i(-2) across hosts"], "method": "Every value is calculated by DFT, and not measured, in the plane-wave PAW program VASP 6.6.1, and is in the meta-GGA r²SCAN unless it's under another method's name. The cell has 96 sites, on the lattice of r²SCAN in our DFT code, with one mean-value k-point, a cutoff of 500 eV and the PAW files C_GW_new, Mg and Si. Its charge has a uniform background, and its forces no correction for that. Each run began with a rough one in PBEsol, from neutral atoms, whose mismatch in charge can set off a BRMIX warning there. The form and spin that it starts from were the lowest at this charge in HSE06, in a search of many sites, shapes and spins in our DFT code, on an earlier build, in which this charge is stable for some Fermi levels. That leaves out states whose carrier spreads into the host's bands. Such a search misses a lower form in about 4% of cases. r²SCAN relaxed that start, and moved the light atom (C#1) by ±0.02 Å along three axes. The other force constants began as the perfect supercell's in r²SCAN, with guessed springs for new bonds. Those that a local mode needs were then calculated, by further moves along it, until at least 95% of it lay along calculated moves. That analysis is by our own code. To compare methods, the screened hybrid HSE06 and the GGAs PBEsol and RPBE were each set to relax the defect in that cell, and to move it there along the highest of those modes, up to three (only the highest of a degenerate set), allowing for a small change in their shape. All keep that one lattice. Each method's own would change its values. There is no dispersion term, spin–orbit coupling, temperature or zero-point expansion of the lattice.", "lab_check": "For modes of heavier atoms, r²SCAN passed a check against 45 measured lines in semiconductors, with none in an oxide. It found no mode for one. Its harmonic values of the rest were 2.0% off on average and 9% at worst, and its changes between defects in one host were 8% off, with the right sign in 269 of the 270 that were over 3%. HSE06 was about 2% off, and PBEsol and RPBE 3 to 4% too low. Over both H and heavier atoms, 45 isotope shifts were 4.6% off. Most of the measured lines were read in abstracts, reviews and tables, and no mode in a gap of the host's bands was among them.", "known_error": "In 95 defects in oxides, nitrides and other crystals with wide gaps, a cell of about twice this size changed local modes by 0.5% on average and 2.6% at most, but for one that relaxed otherwise. A 2×2×2 k-mesh changed those of about 120 defects by 0.2% on average and 3% at most. Harder PAW files at 950 eV changed 115 defects' modes by 0.5% on average and 7% at most. Moving every atom changed three defects' by at most 0.2%. A mode near a band's edge can count as local in one cell and not in another, and one can be missed if it's weakly localised, above all in a gap, or if it lies mostly on a displaced neighbour. Under 1,000 cm⁻¹ HSE06's values, which come from its forces, are now and then rough. ", "definitions": "A local mode here lies outside the perfect crystal's phonon bands (over 1% above their top, or in a gap and 2.5% clear of them), and has at least 30% of its kinetic energy on the light atoms and their neighbours. The defect's other atoms may have modes of their own, which are given apart, and only where they were calculated and lie over 2% above the bands. The point group is that of the atoms within about 3 Å of the defect, to 0.05 Å. Modes that it makes degenerate are given as one, at their mean, since the cell's shape and its k-points can split them, and can lower the point group too. Wavenumbers are harmonic unless they're called anharmonic, and are for each element's commonest isotope. Whether a mode shows in infrared absorption or Raman scattering isn't calculated. A light atom's force constants and own wavenumbers are with every other atom held, along its three principal axes, and aren't lines of a spectrum. Its quartiles are those of the wavenumbers among which its kinetic energy along that axis is shared once all atoms move. Inside the host's bands these are rough, since they rest mostly on the perfect crystal's force constants, and are no sharp lines. A small v is a vacancy.", "structure_in_r²SCAN": {"shape": "One Mg lies on a 4-fold site of Si, with 5 C at 2.05 to 2.17 Å. One C lies 0.72 Å from a 4-fold site of C, with 1 C at 1.33 Å, 2 Si at 1.77 to 1.85 Å and 1 Mg at 2.17 Å. Those two atoms are 2.17 Å apart. Of the host's other atoms, these have drawn apart: Si–C from 1.88 to 2.81 Å.", "point_group": "Cs", "atoms_Å": {"C#1": "0.000 0.000 0.000", "C#2": "-1.332 0.001 -0.008", "Si#3": "1.121 -1.007 0.930", "Si#4": "-0.664 -0.013 -1.732", "Mg#5": "-0.664 1.857 0.901", "C#6": "-3.908 -0.086 0.257", "Si#7": "-2.450 -1.007 0.926", "C#8": "2.578 -0.087 0.255"}, "largest_force_left_eV/Å": 0.004}, "electrons_in_r²SCAN": {"net_spin_μB": 0, "least_gap_within_one_spin_at_the_k_point_eV": 1.2, "energies_of_other_net_spins_above_it_unrelaxed_eV": {"2 μB": 0.94}}, "top_of_the_host's_phonon_bands_in_r²SCAN": "956 cm⁻¹, from the force constants of a perfect cell of 160 sites. Those lack the long-range field of the longest longitudinal optical waves, which may lie higher, or in a gap. Without that field a gap among the optical bands can also close, and a mode in it then isn't listed.", "local_modes": [{"r²SCAN_wavenumber_cm⁻¹": 1620, "degeneracy": 1, "lies": "69% above the host's phonon bands", "motion": "It mainly stretches C#2–C#1.", "shares_of_its_kinetic_energy": {"C#1": 0.49, "C#2": 0.49}, "moves_for_a_longest_of_1": {"C#1": "0.98 -0.11 0.14", "C#2": "-0.98 -0.11 0.13", "Si#3": "-0.03 0.04 -0.03", "Si#4": "0.00 0.01 -0.07", "Si#7": "0.03 0.04 -0.03"}, "changes_of_bonds_with_those_moves": {"C#1–C#2": 1.96, "C#1–Si#3": -0.81, "C#1–Si#4": 0.54, "C#1–Mg#5": 0.36}, "direction_of_C#1's_move": "82° from the c axis", "isotopes_in_r²SCAN": [{"change": "¹³C in place of ¹²C at C#1", "wavenumber_cm⁻¹": 1589, "shift_cm⁻¹": -30.8}, {"change": "¹³C in place of ¹²C at C#2", "wavenumber_cm⁻¹": 1589, "shift_cm⁻¹": -30.6}], "by_method_cm⁻¹": {"r²SCAN": 1620, "HSE06": 1649, "PBEsol": 1575, "RPBE": 1574}, "methods'_range_as_%_of_their_mean": 4.7}, {"r²SCAN_wavenumber_cm⁻¹": 975, "degeneracy": 1, "lies": "2% above the host's phonon bands, but so near them that the longest longitudinal optical waves, which the cell lacks, may reach it", "motion": "It mainly stretches Si#3–C#1.", "shares_of_its_kinetic_energy": {"C#2": 0.28, "C#1": 0.25, "C#8": 0.11, "C#6": 0.1, "Si#7": 0.06, "Si#3": 0.05}, "moves_for_a_longest_of_1": {"C#1": "-0.63 0.42 -0.56", "C#2": "-0.62 -0.45 0.64", "Si#3": "0.14 -0.19 0.18", "Si#4": "0.09 0.00 -0.02", "C#6": "0.57 0.20 -0.13", "Si#7": "0.15 0.20 -0.19", "C#8": "0.57 -0.21 0.15"}, "changes_of_bonds_with_those_moves": {"C#1–Si#3": 1.22, "C#1–Si#4": -0.76, "C#1–Mg#5": -0.33}, "direction_of_C#1's_move": "54° from the c axis", "isotopes_in_r²SCAN": [{"change": "¹³C in place of ¹²C at C#1", "wavenumber_cm⁻¹": 967, "shift_cm⁻¹": -8.2}, {"change": "¹³C in place of ¹²C at C#2", "wavenumber_cm⁻¹": 967, "shift_cm⁻¹": -8.8}], "by_method_cm⁻¹": {"r²SCAN": 975, "HSE06": 980, "PBEsol": 948, "RPBE": 957}, "methods'_range_as_%_of_their_mean": 3.3}, {"r²SCAN_wavenumber_cm⁻¹": 666, "degeneracy": 1, "lies": "in the gap between the host's phonon bands, from 627 to 740 cm⁻¹", "shares_of_its_kinetic_energy": {"Si#4": 0.17, "C#2": 0.16, "C#1": 0.16, "Si#7": 0.11, "Si#3": 0.1, "Mg#5": 0.03}, "moves_for_a_longest_of_1": {"C#1": "-0.06 -0.90 -0.42", "C#2": "0.08 -0.91 -0.40", "Si#3": "-0.31 0.36 -0.22", "Si#4": "-0.01 0.13 0.66", "Mg#5": "-0.01 0.29 0.08", "C#6": "0.08 0.11 0.10", "Si#7": "0.31 0.37 -0.23", "C#8": "-0.08 0.11 0.12"}, "changes_of_bonds_with_those_moves": {"C#1–C#2": -0.15, "C#1–Si#3": -0.77, "C#1–Si#4": -1.03, "C#1–Mg#5": 1.21}, "isotopes_in_r²SCAN": [{"change": "¹³C in place of ¹²C at C#1", "wavenumber_cm⁻¹": 662, "shift_cm⁻¹": -3.7}], "by_method_cm⁻¹": {"r²SCAN": 666, "HSE06": 666, "PBEsol": 649, "RPBE": 654}, "methods'_range_as_%_of_their_mean": 2.6}], "light_atoms_in_r²SCAN": [{"atom": "C#1", "neighbours_Å": {"C#2": 1.332, "Si#3": 1.771, "Si#4": 1.855, "Mg#5": 2.168}, "principal_axes": [{"axis": "-0.96 0.19 -0.22", "force_constant_eV/Å²": 68.2, "own_wavenumber_cm⁻¹": 1243, "quartiles_cm⁻¹": [620, 980, 1620]}, {"axis": "0.26 0.21 -0.94", "force_constant_eV/Å²": 22.1, "own_wavenumber_cm⁻¹": 708, "quartiles_cm⁻¹": [490, 670, 840]}, {"axis": "0.13 0.96 0.25", "force_constant_eV/Å²": 13.0, "own_wavenumber_cm⁻¹": 543, "quartiles_cm⁻¹": [370, 490, 670]}]}], "bonds_by_method_Å": {"C#1–C#2": {"r²SCAN": 1.332, "HSE06": 1.329, "PBEsol": 1.339, "RPBE": 1.342}}, "host_crystal": {"primitive_cell_Å": ["3.0779 0.0000 0.0000", "-1.5390 2.6655 0.0000", "0.0000 0.0000 10.0772"], "supercell_matrices": {"96 sites": [[4, 2, 0], [-2, 2, 0], [1, 2, 1]]}}, "run_times": ["r²SCAN relaxation, force constants and local modes, in VASP, in the small cell (97 atoms): 4,471 s on 16 vCPUs (Intel Xeon).", "HSE06 relaxation and displacements, in VASP, in the small cell (97 atoms): 1,215 s on 32 vCPUs (AMD EPYC).", "PBEsol relaxation and displacements, in VASP, in the small cell (97 atoms): 293 s on 16 vCPUs (AMD EPYC).", "RPBE relaxation and displacements, in VASP, in the small cell (97 atoms): 394 s on 16 vCPUs (AMD EPYC).", "r²SCAN single point at another spin, in VASP, in the small cell (97 atoms): 198 s on 16 vCPUs (AMD EPYC)."]}